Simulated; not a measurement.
{"material": "P-4m2 InGaAs₂(100) [zincblende (110)] on F-43m GaSb(110)", "family": "junctions of semiconductors and insulators", "design": {"substrate": "GaSb", "film": "InGaAs2", "fit": 1}, "method": "One abrupt interface between two stoichiometric slabs in vacuum, at 0 K, with the film strained to the substrate. Indices are on the axes of each space group's standard setting. Each crystal was relaxed beforehand in r²SCAN+rVV10 in VASP. The learned potential PET-MAD ranked its faces and endings, and with D3 chose the arrangement, and but for magnetic metals and some other magnets set the film's thinning and inner displacements and each slab's far face, which DFT holds as they are. r²SCAN+rVV10 in our DFT code (PAW, 480 eV, dipole correction) relaxed up to 6 Å on each side of the interface, and the same atoms of each slab alone, for up to three pairs of endings. The values are those of the pair with the highest work of separation less the cost of its two cuts, which is the potential's less what the bare slabs gain in DFT. Band edges are those of the unstrained bulk crystals in HSE06, plus any spin–orbit shift from r²SCAN in VASP, lined up by the atoms' potentials in each slab's middle, and followed to the interface along any field there.", "check_against_measurements": {"summary": "The valence offsets were compared with published measurements on 103 pairs, whatever face was measured, and the conduction offsets on 40, many of them derived from measured gaps. They were 0.91 and 0.93 eV off (root mean square). Half of the valence offsets were within 0.38 eV, but 19 missed by over 1 eV, and the worst by 3.9 eV. Sorted afterwards, those with a face that is said to be made neutral by a partly filled plane, or with a warning of a field, did no better than predicting no change, and those with a gap of over 6 eV were about 1.2 eV off. The work and the dipole are unchecked. About a fifth of the library was added after this comparison: most of its magnets, ordered alloys and semimetals, every crystal of over 24 atoms, and those with Pr, Nd or a noble gas.", "properties": {"valence offset": {"bar": "missed, with a mean error in a change of 0.92 eV, against a bar of 0.35 and 1.76 for predicting no change", "least_change_taken_as_resolved": "0.95 eV"}, "conduction offset": {"bar": "missed, with a mean error in a change of 0.70 eV, against a bar of 0.35 and 1.42 for predicting no change", "least_change_taken_as_resolved": "0.95 eV"}}}, "known_limit": "Our DFT code often warns that a k-mesh, which is shifted off Γ, lacks the crystal's symmetry. For 107 bulk crystals with that warning, the HSE06 gaps were within 0.1 eV of VASP's. Its effect on the slabs is untested.", "warnings": ["Under this face, InGaAs₂'s ordered cell has planes with unlike shares of In and Ga, where a random alloy's are alike. So its bare levels and the values belong to this ordering and ending, and needn't be the alloy's.", "InGaAs₂ is a small ordered cell, which stands for a crystal whose mixed atoms are usually disordered. Its gap and band edges may differ from a random one's by a few tenths of an eV.", "Nothing tests how far the two crystals would react in time, or whether this interface could be grown. Other faces, endings or oxygen contents can give very different values."], "caution": "Some of these results are doubtful; see the notes after them.", "substrate": {"formula": "GaSb", "space_group": "F-43m", "lattice_lengths_A": [6.11, 6.11, 6.11], "face": "(110)", "cells_in_the_ending": 1, "outer_planes_before_relaxing": "GaSb, GaSb at 2.2 Å", "on_the_relaxed_bare_face": "each element's outermost atom lies at a depth of 0.0 Å for Sb and 0.8 Å for Ga", "hse06_gap_eV": 0.61, "r2scan_rvv10_gap_without_spin_orbit_coupling_eV": 0.49, "spin_orbit_coupling_included": true, "bare_ionisation_energy_eV": 4.57, "bare_electron_affinity_eV": 3.95}, "film": {"formula": "InGaAs2", "space_group": "P-4m2", "lattice_lengths_A": [4.129, 4.129, 5.929], "face": "(100)", "cells_in_the_ending": 1, "outer_planes_before_relaxing": "GaAs, InAs at 2.1 Å", "on_the_relaxed_bare_face": "each element's outermost atom lies at a depth of 0.0 Å for As, 0.8 Å for Ga and 2.2 Å for In", "note": "The lattice lengths are the unstrained crystal's, and the bare levels the strained film's.", "hse06_gap_eV": 0.56, "r2scan_rvv10_gap_without_spin_orbit_coupling_eV": 0.33, "spin_orbit_coupling_included": true, "bare_ionisation_energy_eV": 5.26, "bare_electron_affinity_eV": 4.7}, "fit": "1 cell of InGaAs₂(100) on 1 of GaSb(110), with [010] along [1-10], in 26.4 Å² and 46 atoms; the film is strained by +4.6% and +3.0% in the plane and −1.9% along its normal", "values": {"valence_offset_eV": -0.52, "conduction_offset_eV": -0.58, "work_of_separation_J_per_m2": 1.46, "shortest_distance_across_A": 2.46, "interface_dipole_eV": 0.17, "alignment": "staggered (type II), with the lower conduction edge in InGaAs₂ and the higher valence edge in GaSb"}, "standard_errors": {"valence_offset_eV": 0.2, "conduction_offset_eV": 0.2, "interface_dipole_eV": 0.2}, "definitions": {"valence_offset_eV": "The film's valence edge less the substrate's.", "conduction_offset_eV": "The film's conduction edge less the substrate's.", "work_of_separation_J_per_m2": "The energy to part the interface into two relaxed slabs, with the film still strained.", "shortest_distance_across_A": "The shortest distance between an atom of the substrate and one of the film.", "interface_dipole_eV": "How far joining raises the film's levels against the substrate's, from where a common vacuum level puts them.", "standard_errors": "Rough allowances for tied endings, a field in a slab, charge in r²SCAN's bands or a semimetal's gap on the k-mesh. They aren't statistical, and leave out the method's own error."}, "search": ["the learned potential PET-MAD, with D3's dispersion, relaxed 32 placings of 2 pairs of endings, and has a work of separation of 1.48 J/m² for this one", "GaSb ends, before relaxing and in one cell of its face, in GaSb, GaSb at 2.2 Å", "InGaAs₂ ends, before relaxing and in one cell of its face, in GaAs, InAs at 2.1 Å", "InGaAs₂'s indices are on its ordered cell's axes, and its (100) is the (110) face of its parent zincblende"], "other_endings": ["in the same DFT with InGaAs₂ ending in InAs, GaAs at 2.1 Å, which ranks 0.09 J/m² behind: valence offset −0.50 eV, conduction offset −0.55 eV, dipole −0.02 eV and work of separation 1.38 J/m², with a bare ionisation energy of 5.04 eV for InGaAs₂ and As–Ga nearest across (its joined cell's furthest atom, of Sb, moved 0.07 Å; less sure, for charge in r²SCAN's own bands)"], "bonding": "shortest distance across 2.46 Å (As–Ga, the film's atom first); contacts within 1.17 times their covalent radii and 0.7 Å of both atoms' shortest: As–Ga 3.8 per nm² at 2.46 Å, Ga–Sb 3.8 per nm² at 2.67 Å", "structure": {"cell_A": [[4.32, 0.0, 0.0], [0.0, 6.11, 0.0], [0.0, 0.0, 60.48]], "symbols": "Ga Sb Ga Sb Ga Sb Ga Sb Ga Sb Ga Sb Ga Sb Ga Sb Ga Sb Ga Sb Ga Sb In As Ga As In As Ga As In As Ga As In As Ga As In As Ga As In As Ga As", "substrate_atoms": 22, "positions_from_the_learned_potential_A": [[4.31, 0.46, 7.86], [2.15, 1.74, 7.08], [2.16, 3.03, 9.42], [0.0, 4.57, 9.55], [0.0, 0.01, 11.69], [2.16, 1.55, 11.65], [2.16, 3.05, 13.84], [0.0, 4.58, 13.84], [0.0, 0.0, 16.0], [2.16, 1.53, 16.0], [2.16, 3.05, 18.16], [0.0, 4.58, 18.16], [0.0, 0.0, 20.32], [2.16, 1.53, 20.32], [2.16, 3.05, 22.48], [0.0, 4.58, 22.48], [4.31, 6.11, 24.64], [2.15, 1.53, 24.63], [2.15, 3.04, 26.8], [4.31, 4.58, 26.79], [4.3, 6.09, 28.98], [2.14, 1.54, 28.97], [4.28, 0.64, 52.78], [2.12, 1.99, 53.4], [2.12, 3.26, 51.28], [4.28, 4.62, 51.25], [4.28, 0.22, 49.18], [2.12, 1.83, 49.21], [2.12, 3.25, 47.17], [4.28, 4.63, 47.17], [4.28, 0.21, 45.15], [2.12, 1.8, 45.15], [2.12, 3.25, 43.12], [4.28, 4.63, 43.12], [4.28, 0.21, 41.1], [2.12, 1.8, 41.1], [2.12, 3.25, 39.08], [4.28, 4.63, 39.07], [4.28, 0.21, 37.05], [2.12, 1.8, 37.05], [2.12, 3.26, 35.05], [4.28, 4.63, 35.01], [4.29, 0.21, 32.99], [2.13, 1.8, 33.03], [2.14, 3.23, 31.04], [4.3, 4.61, 30.94]], "relaxed_positions_A": [[4.31, 0.46, 7.86], [2.15, 1.74, 7.08], [2.16, 3.03, 9.42], [0.0, 4.57, 9.55], [0.0, 0.01, 11.69], [2.16, 1.55, 11.65], [2.16, 3.05, 13.84], [0.0, 4.58, 13.84], [0.0, 0.0, 16.0], [2.16, 1.53, 16.0], [2.16, 3.05, 18.16], [0.0, 4.58, 18.16], [0.0, 0.0, 20.32], [2.16, 1.53, 20.32], [2.16, 3.05, 22.48], [0.0, 4.58, 22.48], [4.31, 6.11, 24.63], [2.15, 1.53, 24.63], [2.15, 3.05, 26.8], [4.31, 4.58, 26.79], [4.3, 6.09, 28.98], [2.14, 1.54, 28.98], [4.29, 0.63, 52.79], [2.13, 1.98, 53.42], [2.13, 3.25, 51.29], [4.29, 4.61, 51.27], [4.29, 0.21, 49.2], [2.13, 1.83, 49.22], [2.13, 3.24, 47.19], [4.29, 4.62, 47.19], [4.29, 0.2, 45.16], [2.13, 1.79, 45.17], [2.13, 3.24, 43.14], [4.29, 4.62, 43.14], [4.29, 0.2, 41.12], [2.13, 1.79, 41.12], [2.13, 3.24, 39.09], [4.29, 4.62, 39.09], [4.29, 0.2, 37.07], [2.13, 1.79, 37.07], [2.13, 3.25, 35.06], [4.29, 4.62, 35.02], [4.29, 0.21, 32.98], [2.13, 1.8, 33.05], [2.14, 3.23, 31.04], [4.3, 4.61, 30.94]], "largest_force_eV_per_A": 0.015}, "notes_on_the_results": {"warnings": ["In r²SCAN's narrower gaps the two crystals' bands overlap, so charge that passes between them may make the offsets too small."]}, "run_times": ["structure search with the learned potential PET-MAD and D3 (46 atoms): 100 s on 16 vCPUs (Intel Xeon).", "r²SCAN+rVV10 potentials and edges of a bulk crystal in our DFT code, 2 runs (2 to 4 atoms): 4 to 6 s each on 16 vCPUs (AMD EPYC).", "HSE06 band edges of a bulk crystal in our DFT code, 2 runs (2 to 4 atoms): 7 to 8 s each on 16 vCPUs (AMD EPYC).", "r²SCAN+rVV10 relaxation of a slab in our DFT code, 5 runs (22 to 46 atoms): 29 to 95 s each on 16 vCPUs (AMD EPYC).", "r²SCAN+rVV10 single point of a slab in our DFT code, 5 runs (22 to 46 atoms): 20 to 73 s each on 16 vCPUs (AMD EPYC, Intel Xeon)."]}